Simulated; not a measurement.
{"material": "Imma BaAg₂(011) on C2/c Y₂SiO₅(10-1)", "family": "metals on semiconductors and insulators", "design": {"substrate": "Y2SiO5", "film": "BaAg2", "fit": 1}, "method": "One abrupt interface between two stoichiometric slabs in vacuum, at 0 K, with the film strained to the substrate. Indices are on the axes of each space group's standard setting. Each crystal was relaxed beforehand in r²SCAN+rVV10 in VASP. The learned potential PET-MAD ranked its faces and endings, and with D3 chose the arrangement, and but for magnetic metals and some other magnets set the film's thinning and inner displacements and each slab's far face, which DFT holds as they are. r²SCAN+rVV10 in our DFT code (PAW, 480 eV, dipole correction) relaxed up to 6 Å on each side of the interface, and the same atoms of each slab alone, for up to three pairs of endings. The values are those of the pair with the highest work of separation less the cost of its two cuts, which is the potential's less what the bare slabs gain in DFT. Band edges are those of the unstrained bulk crystals in HSE06, plus any spin–orbit shift from r²SCAN in VASP, lined up by the atoms' potentials in each slab's middle, and followed to the interface along any field there.", "check_against_measurements": {"summary": "The barriers were compared with published measurements on 249 pairs, whatever face was measured and with a pair's two barriers related by its measured gap, and were 0.45 eV off for electrons and 0.53 for holes (root mean square), with the largest misses on wide gaps. Their differences between two substrates under one metal beat predicting none, though for electrons only narrowly without the gaps of over 5 eV, but those between two metals on one substrate didn't: they were 0.44 eV off against 0.38, though 70% of those measured at 0.2 eV or more had the right sign. The works were compared with those of 62 pairs, mostly from liquid drops on ceramics or glass and then raised by 28% (the median by which the solid metals' calculated surface energies exceed their liquids' measured surface tensions), and were 0.76 J/m² too high on average, most of all on nitrides, SiC and diamond, and their differences were worse than predicting none (1.04 against 0.54 J/m²). The dipole is unchecked. Where two metals' barriers were calculated to differ by 0.65 eV or more, the measured difference was typically a third of that, so a ranking of metals is the calculation's, and may not hold in real contacts. The 25 electron barriers that were calculated at 0.6 eV or less, with 1.5 eV or more for holes, were 0.5 eV too low on average. About a fifth of the library was added after this comparison: most of its magnets, ordered alloys and semimetals, every crystal of over 24 atoms, and those with Pr, Nd or a noble gas. Eleven electron barriers with those metals, seven of them Cr's, were then 0.77 eV off, or 0.43 without Cr on BN, which was 2.2 eV too low. Three more were stopped unfinished.", "properties": {"electron barrier": {"bar": "missed, with an error in a change of substrate of 0.63 eV, against a bar of 0.40 and 1.31 for predicting no change", "least_change_taken_as_resolved": "0.65 eV"}, "hole barrier": {"bar": "missed, with an error in a change of substrate of 0.80 eV, against a bar of 0.40 and 1.71 for predicting no change", "least_change_taken_as_resolved": "0.8 eV"}}, "failed": {"a barrier's change between two metals on one substrate": "an error of 0.44 eV, against a bar of 0.40 and 0.38 for predicting no change", "work of separation": "an error in a change of 1.04 J/m², against a bar of 0.45 and 0.54 for predicting no change"}}, "known_limit": "Against measurements of liquid metals on crystals with a gap, this method's works of separation did worse than predicting no change. They are those of ideal, clean faces, and can be many times the measured ones, above all on diamond, SiC and nitrides. Our DFT code often warns that a k-mesh, which is shifted off Γ, lacks the crystal's symmetry. For 107 bulk crystals with that warning, the HSE06 gaps were within 0.1 eV of VASP's. Its effect on the slabs is untested.", "warnings": ["Only those faces of Y₂SiO₅ that have small cells were tried, so it may have one of lower energy.", "Nothing tests how far the two crystals would react in time, or whether this interface could be grown. Other faces, endings or oxygen contents can give very different values."], "substrate": {"formula": "Y2SiO5", "space_group": "C2/c", "lattice_lengths_A": [14.412, 6.704, 10.377], "face": "(10-1)", "cells_in_the_ending": 1, "outer_planes_before_relaxing": "O₄, Y₂ at 0.4 Å, Si₂O₂ at 1.0 Å, Y₂O₂ at 1.7 Å", "on_the_relaxed_bare_face": "each element's outermost atom lies at a depth of 0.0 Å for O, 0.7 Å for Y and 0.8 Å for Si", "hse06_gap_eV": 6.56, "r2scan_rvv10_gap_without_spin_orbit_coupling_eV": 5.42, "spin_orbit_coupling_included": true, "bare_ionisation_energy_eV": 8.19, "bare_electron_affinity_eV": 1.63}, "film": {"formula": "BaAg2", "space_group": "Imma", "lattice_lengths_A": [4.95, 7.989, 8.359], "face": "(011)", "cells_in_the_ending": 1, "outer_planes_before_relaxing": "BaAg, Ag at 1.1 Å, Ag at 2.3 Å", "on_the_relaxed_bare_face": "each element's outermost atom lies at a depth of 0.0 Å for Ba and 0.5 Å for Ag", "note": "The lattice lengths are the unstrained crystal's, and the bare levels the strained film's.", "bare_work_function_eV": 2.33}, "fit": "6 cells of BaAg₂(011) on 2 of Y₂SiO₅(10-1), with [11-1] along [101], in 167.4 Å² and 328 atoms; the film is strained by +0.5% and −2.9% in the plane and +1.3% along its normal", "values": {"electron_barrier_eV": 1.67, "hole_barrier_eV": 4.89, "work_of_separation_J_per_m2": 0.8, "shortest_distance_across_A": 2.59, "interface_dipole_eV": -0.97}, "standard_errors": {}, "definitions": {"electron_barrier_eV": "The substrate's conduction edge less the Fermi level.", "hole_barrier_eV": "The Fermi level less the substrate's valence edge.", "work_of_separation_J_per_m2": "The energy to part the interface into two relaxed slabs, with the film still strained.", "shortest_distance_across_A": "The shortest distance between an atom of the substrate and one of the film.", "interface_dipole_eV": "How far joining raises the film's levels against the substrate's, from where a common vacuum level puts them."}, "search": ["the learned potential PET-MAD, with D3's dispersion, relaxed 32 placings of 2 pairs of endings, and has a work of separation of 0.85 J/m² for this one", "Y₂SiO₅ ends, before relaxing and in one cell of its face, in O₄, Y₂ at 0.4 Å, Si₂O₂ at 1.0 Å, Y₂O₂ at 1.7 Å", "BaAg₂ ends, before relaxing and in one cell of its face, in BaAg, Ag at 1.1 Å, Ag at 2.3 Å"], "other_endings": ["in the same DFT with Y₂SiO₅ ending in O₂, Y₂O₂ at 0.4 Å, Si₂O₂ at 1.2 Å, Y₂O₂ at 1.8 Å, which ranks 0.03 J/m² behind: electron barrier 2.05 eV, hole barrier 4.51 eV, dipole −0.34 eV and work of separation 0.90 J/m², with a bare ionisation energy of 7.17 eV for Y₂SiO₅ and Ba–O nearest across (its joined cell's furthest atom, of Ag, moved 1.31 Å; less sure, for a rearranged joined cell)"], "bonding": "shortest distance across 2.59 Å (Ba–O, the film's atom first); contacts within 1.17 times their covalent radii and 0.7 Å of both atoms' shortest: Ba–O 6.0 per nm² at 2.59–3.07 Å, Ag–Y 4.2 per nm² at 3.12–3.87 Å, Ba–Si 0.6 per nm² at 3.26 Å", "structure": {"cell_A": [[0.0, 12.488, 0.0], [-13.408, 0.0, 0.0], [0.0, 0.0, 44.8]], "symbols": "O O O O Y Y O O Si Si Y Y O O O O O O O O Y Y Si Si O O Y Y O O O O O O O O Y Y O O Si Si Y Y O O O O O O O O Y Y Si Si O O Y Y O O O O O O O O Y Y O O Si Si Y Y O O O O O O O O Y Y Si Si O O Y Y O O O O O O O O Y Y O O Si Si Y Y O O O O O O O O Y Y Si Si O O Y Y O O O O O O O O Y Y O O Si Si Y Y O O O O O O O O Y Y Si Si O O Y Y O O O O O O O O Y Y O O Si Si Y Y O O O O O O O O Y Y Si Si O O Y Y O O O O O O O O Y Y O O Si Si Y Y O O O O O O O O Y Y Si Si O O Y Y O O O O O O O O Y Y O O Si Si Y Y O O O O O O O O Y Y Si Si O O Y Y O O O O Ba Ag Ag Ag Ag Ba Ba Ag Ag Ag Ag Ba Ba Ag Ag Ag Ag Ba Ba Ag Ag Ag Ag Ba Ba Ag Ag Ag Ag Ba Ba Ag Ag Ag Ag Ba Ba Ag Ag Ag Ag Ba Ba Ag Ag Ag Ag Ba Ba Ag Ag Ag Ag Ba Ba Ag Ag Ag Ag Ba Ba Ag Ag Ag Ag Ba Ba Ag Ag Ag Ag Ba", "substrate_atoms": 256, "positions_from_the_learned_potential_A": [[-5.12, 6.9, 6.92], [-4.92, 0.65, 6.92], [-13.01, 9.42, 6.76], [-3.72, 3.18, 6.78], [-4.99, 4.81, 7.48], [-5.05, 11.05, 7.48], [-2.97, 10.59, 7.71], [-0.38, 4.35, 7.71], [-5.94, 8.1, 7.62], [-4.11, 1.86, 7.63], [-0.74, 2.32, 8.43], [-2.62, 8.55, 8.43], [-4.88, 8.75, 8.75], [-5.18, 2.51, 8.75], [-2.79, 1.32, 8.47], [-0.56, 7.56, 8.45], [-0.38, 0.09, 9.11], [-2.97, 6.33, 9.11], [-5.32, 5.3, 9.69], [-4.73, 11.54, 9.69], [-2.47, 11.78, 9.52], [-0.87, 5.54, 9.52], [-3.95, 5.92, 10.35], [-6.1, 12.17, 10.35], [-0.74, 3.35, 10.31], [-2.62, 9.59, 10.31], [-5.0, 9.34, 10.88], [-5.06, 3.1, 10.88], [-3.33, 4.61, 11.09], [-0.02, 10.86, 11.08], [-4.26, 7.16, 11.32], [-5.79, 0.92, 11.32], [-2.39, 12.09, 11.84], [-0.96, 5.85, 11.84], [-3.36, 2.12, 12.13], [-6.7, 8.36, 12.13], [-1.71, 9.9, 12.32], [-1.64, 3.65, 12.32], [-6.06, 3.32, 12.8], [-4.0, 9.57, 12.8], [-2.74, 0.81, 12.87], [-0.61, 7.05, 12.87], [-4.2, 7.41, 13.54], [-5.86, 1.17, 13.54], [-1.41, 1.43, 13.61], [-1.94, 7.67, 13.61], [-6.27, 6.56, 14.01], [-3.79, 0.32, 14.01], [-3.79, 5.28, 14.21], [-6.27, 11.52, 14.21], [-1.94, 10.41, 14.62], [-1.41, 4.16, 14.62], [-5.86, 4.43, 14.69], [-4.2, 10.67, 14.69], [-0.61, 11.03, 15.36], [-2.74, 4.79, 15.36], [-4.0, 8.52, 15.43], [-6.06, 2.27, 15.43], [-1.64, 1.94, 15.91], [-1.71, 8.19, 15.91], [-6.7, 9.72, 16.1], [-3.36, 3.47, 16.1], [-0.98, 12.25, 16.35], [-2.37, 6.0, 16.35], [-5.72, 4.72, 16.94], [-4.33, 10.96, 16.94], [-0.01, 7.25, 17.19], [-3.34, 1.0, 17.19], [-5.06, 2.53, 17.38], [-4.99, 8.78, 17.38], [-2.7, 8.45, 17.86], [-0.65, 2.2, 17.86], [-6.09, 5.93, 17.93], [-3.96, 12.18, 17.93], [-0.85, 0.05, 18.61], [-2.5, 6.29, 18.61], [-4.77, 6.56, 18.68], [-5.29, 0.31, 18.68], [-2.91, 11.69, 19.08], [-0.44, 5.44, 19.08], [-0.44, 10.4, 19.28], [-2.91, 4.16, 19.28], [-5.29, 3.05, 19.68], [-4.77, 9.29, 19.68], [-2.5, 9.55, 19.76], [-0.85, 3.31, 19.76], [-3.96, 3.67, 20.43], [-6.09, 9.91, 20.43], [-0.65, 1.16, 20.5], [-2.7, 7.4, 20.5], [-4.99, 7.07, 20.98], [-5.06, 0.82, 20.98], [-3.36, 2.36, 21.19], [-0.02, 8.59, 21.15], [-4.31, 4.87, 21.46], [-5.75, 11.09, 21.49], [-2.4, 9.83, 22.05], [-0.98, 3.6, 22.04], [-3.39, 12.37, 22.25], [-6.64, 6.1, 22.39], [-1.68, 7.66, 22.39], [-1.66, 1.4, 22.4], [-5.97, 1.04, 23.04], [-4.06, 7.39, 22.98], [-2.75, 11.08, 22.99], [-0.62, 4.82, 23.02], [-4.25, 5.22, 23.7], [-5.89, 11.39, 23.75], [-1.4, 11.74, 23.67], [-1.96, 5.49, 23.72], [-6.27, 4.3, 24.26], [-3.78, 10.62, 24.2], [-3.8, 3.23, 24.58], [-6.25, 9.29, 24.8], [-1.94, 8.21, 24.68], [-1.43, 1.98, 24.68], [-5.81, 2.13, 24.89], [-4.17, 8.45, 24.8], [-0.62, 8.95, 25.33], [-2.62, 2.72, 25.58], [-3.86, 6.43, 25.69], [-6.22, 0.06, 25.75], [-1.5, 12.37, 25.87], [-1.67, 6.14, 25.9], [-7.13, 7.43, 26.61], [-3.28, 1.39, 26.29], [-1.08, 10.2, 26.23], [-1.92, 3.93, 26.41], [-11.82, 6.9, 6.92], [-11.62, 0.65, 6.92], [-6.31, 9.42, 6.76], [-10.42, 3.18, 6.78], [-11.7, 4.81, 7.48], [-11.75, 11.05, 7.48], [-9.67, 10.59, 7.71], [-7.08, 4.35, 7.71], [-12.64, 8.1, 7.62], [-10.82, 1.86, 7.63], [-7.44, 2.32, 8.43], [-9.32, 8.55, 8.43], [-11.58, 8.75, 8.75], [-11.89, 2.51, 8.75], [-9.5, 1.32, 8.47], [-7.26, 7.56, 8.45], [-7.08, 0.09, 9.11], [-9.68, 6.33, 9.11], [-12.02, 5.3, 9.69], [-11.44, 11.54, 9.69], [-9.17, 11.78, 9.52], [-7.58, 5.54, 9.52], [-10.66, 5.92, 10.35], [-12.8, 12.17, 10.35], [-7.44, 3.35, 10.31], [-9.32, 9.59, 10.31], [-11.7, 9.34, 10.88], [-11.76, 3.1, 10.88], [-10.04, 4.61, 11.09], [-6.73, 10.86, 11.08], [-10.97, 7.16, 11.32], [-12.49, 0.92, 11.32], [-9.09, 12.09, 11.84], [-7.66, 5.85, 11.84], [-10.06, 2.12, 12.13], [-13.4, 8.36, 12.13], [-8.41, 9.9, 12.32], [-8.35, 3.65, 12.32], [-12.76, 3.32, 12.8], [-10.7, 9.57, 12.8], [-9.44, 0.81, 12.87], [-7.32, 7.05, 12.87], [-10.9, 7.41, 13.54], [-12.56, 1.17, 13.54], [-8.12, 1.43, 13.61], [-8.64, 7.67, 13.61], [-12.97, 6.56, 14.01], [-10.49, 0.32, 14.01], [-10.49, 5.28, 14.21], [-12.97, 11.52, 14.21], [-8.64, 10.41, 14.62], [-8.12, 4.16, 14.62], [-12.56, 4.43, 14.69], [-10.9, 10.67, 14.69], [-7.32, 11.03, 15.36], [-9.44, 4.79, 15.36], [-10.7, 8.52, 15.43], [-12.76, 2.27, 15.43], [-8.35, 1.94, 15.91], [-8.41, 8.19, 15.91], [-13.4, 9.72, 16.1], [-10.06, 3.47, 16.1], [-7.69, 12.25, 16.35], [-9.07, 6.0, 16.35], [-12.43, 4.72, 16.94], [-11.04, 10.96, 16.94], [-6.71, 7.25, 17.19], [-10.05, 1.0, 17.19], [-11.77, 2.53, 17.38], [-11.7, 8.78, 17.38], [-9.41, 8.45, 17.86], [-7.35, 2.2, 17.86], [-12.8, 5.93, 17.93], [-10.67, 12.18, 17.93], [-7.55, 0.05, 18.61], [-9.21, 6.29, 18.61], [-11.47, 6.56, 18.68], [-11.99, 0.31, 18.68], [-9.62, 11.69, 19.08], [-7.14, 5.44, 19.08], [-7.14, 10.4, 19.28], [-9.62, 4.16, 19.28], [-11.99, 3.05, 19.68], [-11.47, 9.29, 19.68], [-9.21, 9.55, 19.76], [-7.55, 3.31, 19.76], [-10.67, 3.67, 20.43], [-12.8, 9.91, 20.43], [-7.35, 1.16, 20.5], [-9.41, 7.4, 20.5], [-11.7, 7.07, 20.98], [-11.77, 0.82, 20.98], [-10.05, 2.36, 21.19], [-6.71, 8.59, 21.19], [-11.04, 4.87, 21.44], [-12.43, 11.13, 21.43], [-9.09, 9.82, 22.06], [-7.6, 3.56, 22.03], [-10.14, 12.33, 22.44], [-13.36, 6.12, 22.3], [-8.41, 7.61, 22.42], [-8.35, 1.38, 22.41], [-12.74, 1.15, 22.92], [-10.75, 7.29, 22.95], [-9.47, 10.99, 23.1], [-7.29, 4.75, 23.05], [-10.92, 5.11, 23.67], [-12.47, 11.45, 23.66], [-8.13, 11.6, 23.84], [-8.66, 5.33, 23.75], [-13.01, 4.35, 24.22], [-10.49, 10.47, 24.27], [-10.51, 2.99, 24.48], [-13.01, 9.35, 24.13], [-8.65, 8.05, 24.64], [-8.04, 2.0, 24.54], [-12.56, 2.15, 24.74], [-11.06, 8.26, 24.79], [-7.53, 8.7, 25.64], [-9.29, 2.5, 25.44], [-10.61, 6.24, 25.55], [-12.85, 0.16, 25.52], [-8.3, 12.0, 26.13], [-8.61, 5.79, 26.02], [-13.25, 7.72, 26.07], [-9.72, 1.2, 26.32], [-8.3, 9.85, 26.48], [-8.81, 3.68, 26.43], [-12.03, 7.65, 38.04], [-10.7, 10.79, 37.59], [-13.38, 10.85, 36.94], [-0.94, 8.55, 35.63], [-12.54, 6.55, 34.65], [-11.22, 9.66, 34.52], [-1.02, 8.43, 32.22], [-13.09, 11.53, 32.06], [-11.25, 9.52, 31.07], [-12.41, 7.15, 29.87], [-1.69, 7.02, 28.97], [-0.12, 10.1, 28.65], [-3.09, 9.73, 38.04], [-1.76, 0.38, 37.59], [-4.44, 0.44, 36.94], [-5.41, 10.63, 35.63], [-3.6, 8.64, 34.65], [-2.28, 11.74, 34.52], [-5.48, 10.58, 32.08], [-4.13, 1.13, 32.04], [-2.39, 11.5, 31.05], [-3.28, 9.15, 29.78], [-5.82, 9.63, 28.95], [-4.75, 0.18, 28.13], [-12.03, 1.41, 38.04], [-10.7, 4.55, 37.59], [-13.38, 4.61, 36.94], [-0.94, 2.3, 35.63], [-12.54, 0.31, 34.65], [-11.22, 3.42, 34.52], [-1.03, 2.16, 32.2], [-13.16, 5.3, 32.07], [-11.34, 3.34, 31.07], [-12.34, 0.93, 29.85], [-1.58, 0.75, 29.05], [-0.4, 3.92, 28.7], [-7.56, 11.81, 38.04], [-6.23, 2.47, 37.59], [-8.91, 2.52, 36.94], [-9.88, 0.22, 35.63], [-8.07, 10.72, 34.65], [-6.75, 1.33, 34.52], [-9.9, 0.11, 32.13], [-8.63, 3.25, 32.08], [-6.74, 1.37, 30.95], [-7.71, 11.7, 29.46], [-10.45, 11.55, 29.08], [-9.26, 2.35, 28.71], [-3.09, 3.49, 38.04], [-1.76, 6.63, 37.59], [-4.44, 6.69, 36.94], [-5.41, 4.38, 35.63], [-3.6, 2.39, 34.65], [-2.28, 5.5, 34.52], [-5.5, 4.32, 32.09], [-4.12, 7.4, 32.05], [-2.44, 5.29, 31.04], [-3.43, 2.9, 29.85], [-6.02, 3.24, 28.79], [-4.95, 6.35, 28.13], [-7.56, 5.57, 38.04], [-6.23, 8.71, 37.59], [-8.91, 8.77, 36.94], [-9.88, 6.46, 35.63], [-8.07, 4.47, 34.65], [-6.75, 7.58, 34.52], [-9.96, 6.36, 32.14], [-8.6, 9.45, 32.14], [-6.72, 7.55, 31.01], [-7.79, 5.28, 29.68], [-10.48, 5.44, 29.0], [-8.91, 8.6, 28.76]], "relaxed_positions_A": [[-5.12, 6.9, 6.92], [-4.92, 0.65, 6.92], [-13.01, 9.42, 6.76], [-3.72, 3.18, 6.78], [-4.99, 4.81, 7.48], [-5.05, 11.05, 7.48], [-2.97, 10.59, 7.71], [-0.38, 4.35, 7.71], [-5.94, 8.1, 7.62], [-4.11, 1.86, 7.63], [-0.74, 2.32, 8.43], [-2.62, 8.55, 8.43], [-4.88, 8.75, 8.75], [-5.18, 2.51, 8.75], [-2.79, 1.32, 8.47], [-0.56, 7.56, 8.45], [-0.38, 0.09, 9.11], [-2.97, 6.33, 9.11], [-5.32, 5.3, 9.69], [-4.73, 11.54, 9.69], [-2.47, 11.78, 9.52], [-0.87, 5.54, 9.52], [-3.95, 5.92, 10.35], [-6.1, 12.17, 10.35], [-0.74, 3.35, 10.31], [-2.62, 9.59, 10.31], [-5.0, 9.34, 10.88], [-5.06, 3.1, 10.88], [-3.33, 4.61, 11.09], [-0.02, 10.86, 11.08], [-4.26, 7.16, 11.32], [-5.79, 0.92, 11.32], [-2.39, 12.09, 11.84], [-0.96, 5.85, 11.84], [-3.36, 2.12, 12.13], [-6.7, 8.36, 12.13], [-1.71, 9.9, 12.32], [-1.64, 3.65, 12.32], [-6.06, 3.32, 12.8], [-4.0, 9.57, 12.8], [-2.74, 0.81, 12.87], [-0.61, 7.05, 12.87], [-4.2, 7.41, 13.54], [-5.86, 1.17, 13.54], [-1.41, 1.43, 13.61], [-1.94, 7.67, 13.61], [-6.27, 6.56, 14.01], [-3.79, 0.32, 14.01], [-3.79, 5.28, 14.21], [-6.27, 11.52, 14.21], [-1.94, 10.41, 14.62], [-1.41, 4.16, 14.62], [-5.86, 4.43, 14.69], [-4.2, 10.67, 14.69], [-0.61, 11.03, 15.36], [-2.74, 4.79, 15.36], [-4.0, 8.52, 15.43], [-6.06, 2.27, 15.43], [-1.64, 1.94, 15.91], [-1.71, 8.19, 15.91], [-6.7, 9.72, 16.1], [-3.36, 3.47, 16.1], [-0.98, 12.25, 16.35], [-2.37, 6.0, 16.35], [-5.72, 4.72, 16.94], [-4.33, 10.96, 16.94], [-0.01, 7.25, 17.19], [-3.34, 1.0, 17.19], [-5.06, 2.53, 17.38], [-4.99, 8.78, 17.38], [-2.7, 8.45, 17.86], [-0.65, 2.2, 17.86], [-6.09, 5.93, 17.93], [-3.96, 12.18, 17.93], [-0.85, 0.05, 18.61], [-2.5, 6.29, 18.61], [-4.77, 6.56, 18.68], [-5.29, 0.31, 18.68], [-2.91, 11.69, 19.08], [-0.44, 5.44, 19.08], [-0.44, 10.4, 19.28], [-2.91, 4.16, 19.28], [-5.29, 3.05, 19.68], [-4.77, 9.29, 19.68], [-2.5, 9.55, 19.76], [-0.85, 3.31, 19.76], [-3.96, 3.67, 20.43], [-6.09, 9.91, 20.43], [-0.65, 1.16, 20.5], [-2.7, 7.4, 20.5], [-4.99, 7.07, 20.98], [-5.06, 0.82, 20.98], [-3.34, 2.36, 21.16], [-0.03, 8.58, 21.12], [-4.31, 4.89, 21.43], [-5.75, 11.11, 21.46], [-2.39, 9.85, 22.0], [-0.98, 3.62, 22.0], [-3.36, 12.38, 22.19], [-6.65, 6.11, 22.34], [-1.68, 7.68, 22.42], [-1.64, 1.43, 22.44], [-5.97, 1.05, 23.0], [-4.05, 7.41, 22.96], [-2.76, 11.09, 22.96], [-0.6, 4.82, 23.0], [-4.23, 5.24, 23.71], [-5.91, 11.4, 23.75], [-1.42, 11.77, 23.65], [-1.93, 5.52, 23.69], [-6.22, 4.28, 24.19], [-3.8, 10.61, 24.14], [-3.72, 3.22, 24.42], [-6.3, 9.27, 24.66], [-1.98, 8.22, 24.67], [-1.36, 1.99, 24.7], [-5.72, 2.12, 24.91], [-4.21, 8.46, 24.82], [-0.64, 8.95, 25.28], [-2.61, 2.73, 25.51], [-3.88, 6.42, 25.63], [-6.18, 0.02, 25.69], [-1.51, 12.4, 25.88], [-1.69, 6.18, 25.91], [-7.1, 7.47, 26.55], [-3.35, 1.42, 26.16], [-1.05, 10.24, 26.16], [-1.97, 3.97, 26.36], [-11.82, 6.9, 6.92], [-11.62, 0.65, 6.92], [-6.31, 9.42, 6.76], [-10.42, 3.18, 6.78], [-11.7, 4.81, 7.48], [-11.75, 11.05, 7.48], [-9.67, 10.59, 7.71], [-7.08, 4.35, 7.71], [-12.64, 8.1, 7.62], [-10.82, 1.86, 7.63], [-7.44, 2.32, 8.43], [-9.32, 8.55, 8.43], [-11.58, 8.75, 8.75], [-11.89, 2.51, 8.75], [-9.5, 1.32, 8.47], [-7.26, 7.56, 8.45], [-7.08, 0.09, 9.11], [-9.68, 6.33, 9.11], [-12.02, 5.3, 9.69], [-11.44, 11.54, 9.69], [-9.17, 11.78, 9.52], [-7.58, 5.54, 9.52], [-10.66, 5.92, 10.35], [-12.8, 12.17, 10.35], [-7.44, 3.35, 10.31], [-9.32, 9.59, 10.31], [-11.7, 9.34, 10.88], [-11.76, 3.1, 10.88], [-10.04, 4.61, 11.09], [-6.73, 10.86, 11.08], [-10.97, 7.16, 11.32], [-12.49, 0.92, 11.32], [-9.09, 12.09, 11.84], [-7.66, 5.85, 11.84], [-10.06, 2.12, 12.13], [-13.4, 8.36, 12.13], [-8.41, 9.9, 12.32], [-8.35, 3.65, 12.32], [-12.76, 3.32, 12.8], [-10.7, 9.57, 12.8], [-9.44, 0.81, 12.87], [-7.32, 7.05, 12.87], [-10.9, 7.41, 13.54], [-12.56, 1.17, 13.54], [-8.12, 1.43, 13.61], [-8.64, 7.67, 13.61], [-12.97, 6.56, 14.01], [-10.49, 0.32, 14.01], [-10.49, 5.28, 14.21], [-12.97, 11.52, 14.21], [-8.64, 10.41, 14.62], [-8.12, 4.16, 14.62], [-12.56, 4.43, 14.69], [-10.9, 10.67, 14.69], [-7.32, 11.03, 15.36], [-9.44, 4.79, 15.36], [-10.7, 8.52, 15.43], [-12.76, 2.27, 15.43], [-8.35, 1.94, 15.91], [-8.41, 8.19, 15.91], [-13.4, 9.72, 16.1], [-10.06, 3.47, 16.1], [-7.69, 12.25, 16.35], [-9.07, 6.0, 16.35], [-12.43, 4.72, 16.94], [-11.04, 10.96, 16.94], [-6.71, 7.25, 17.19], [-10.05, 1.0, 17.19], [-11.77, 2.53, 17.38], [-11.7, 8.78, 17.38], [-9.41, 8.45, 17.86], [-7.35, 2.2, 17.86], [-12.8, 5.93, 17.93], [-10.67, 12.18, 17.93], [-7.55, 0.05, 18.61], [-9.21, 6.29, 18.61], [-11.47, 6.56, 18.68], [-11.99, 0.31, 18.68], [-9.62, 11.69, 19.08], [-7.14, 5.44, 19.08], [-7.14, 10.4, 19.28], [-9.62, 4.16, 19.28], [-11.99, 3.05, 19.68], [-11.47, 9.29, 19.68], [-9.21, 9.55, 19.76], [-7.55, 3.31, 19.76], [-10.67, 3.67, 20.43], [-12.8, 9.91, 20.43], [-7.35, 1.16, 20.5], [-9.41, 7.4, 20.5], [-11.7, 7.07, 20.98], [-11.77, 0.82, 20.98], [-10.03, 2.35, 21.16], [-6.71, 8.59, 21.17], [-11.03, 4.89, 21.41], [-12.43, 11.14, 21.41], [-9.08, 9.84, 22.02], [-7.62, 3.58, 22.0], [-10.12, 12.34, 22.37], [-13.36, 6.13, 22.27], [-8.42, 7.63, 22.45], [-8.34, 1.4, 22.45], [-12.73, 1.15, 22.91], [-10.74, 7.3, 22.93], [-9.48, 11.0, 23.07], [-7.27, 4.77, 23.04], [-10.89, 5.11, 23.66], [-12.51, 11.44, 23.66], [-8.15, 11.64, 23.81], [-8.63, 5.36, 23.74], [-12.97, 4.31, 24.16], [-10.53, 10.45, 24.19], [-10.44, 2.95, 24.27], [-13.06, 9.32, 24.03], [-8.71, 8.08, 24.66], [-7.97, 1.99, 24.59], [-12.47, 2.11, 24.79], [-11.09, 8.26, 24.8], [-7.54, 8.73, 25.6], [-9.3, 2.52, 25.36], [-10.64, 6.24, 25.5], [-12.85, 0.12, 25.48], [-8.29, 12.07, 26.12], [-8.64, 5.83, 26.04], [-13.26, 7.74, 26.02], [-9.83, 1.23, 26.21], [-8.24, 9.92, 26.44], [-8.95, 3.73, 26.35], [-12.1, 7.62, 37.95], [-10.76, 10.76, 37.5], [-13.44, 10.82, 36.85], [-1.0, 8.52, 35.54], [-12.6, 6.53, 34.56], [-11.28, 9.63, 34.43], [-1.08, 8.43, 32.15], [-13.13, 11.54, 31.96], [-11.3, 9.53, 30.99], [-12.45, 7.14, 29.79], [-1.75, 7.05, 28.9], [-0.2, 10.12, 28.6], [-3.16, 9.7, 37.95], [-1.82, 0.36, 37.5], [-4.5, 0.41, 36.85], [-5.47, 10.6, 35.54], [-3.66, 8.61, 34.56], [-2.34, 11.71, 34.43], [-5.52, 10.56, 32.01], [-4.18, 1.13, 31.97], [-2.43, 11.54, 30.94], [-3.34, 9.21, 29.65], [-5.92, 9.61, 28.93], [-4.74, 0.15, 28.08], [-12.1, 1.38, 37.95], [-10.76, 4.52, 37.5], [-13.44, 4.58, 36.85], [-1.0, 2.27, 35.54], [-12.6, 0.28, 34.56], [-11.28, 3.39, 34.43], [-1.08, 2.16, 32.13], [-13.2, 5.3, 31.98], [-11.39, 3.34, 30.99], [-12.36, 0.95, 29.74], [-1.58, 0.78, 28.93], [-0.44, 3.96, 28.64], [-7.63, 11.78, 37.95], [-6.29, 2.44, 37.5], [-8.97, 2.5, 36.85], [-9.94, 0.19, 35.54], [-8.13, 10.69, 34.56], [-6.81, 1.31, 34.43], [-9.95, 0.09, 32.02], [-8.67, 3.23, 32.01], [-6.77, 1.4, 30.83], [-7.76, 11.73, 29.39], [-10.5, 11.55, 28.9], [-9.32, 2.38, 28.62], [-3.16, 3.46, 37.95], [-1.82, 6.6, 37.5], [-4.5, 6.66, 36.85], [-5.47, 4.35, 35.54], [-3.66, 2.36, 34.56], [-2.34, 5.47, 34.43], [-5.54, 4.31, 32.02], [-4.17, 7.41, 31.93], [-2.49, 5.31, 30.95], [-3.48, 2.89, 29.77], [-6.08, 3.2, 28.62], [-4.96, 6.34, 28.1], [-7.63, 5.54, 37.95], [-6.29, 8.68, 37.5], [-8.97, 8.74, 36.85], [-9.94, 6.44, 35.54], [-8.13, 4.44, 34.56], [-6.81, 7.55, 34.43], [-10.0, 6.34, 32.03], [-8.65, 9.44, 32.05], [-6.79, 7.54, 30.93], [-7.83, 5.26, 29.59], [-10.5, 5.49, 28.84], [-8.98, 8.64, 28.68]], "largest_force_eV_per_A": 0.05}, "run_times": ["structure search with the learned potential PET-MAD and D3 (328 atoms): 901 s on 16 vCPUs (Intel Xeon).", "r²SCAN+rVV10 potentials and edges of a bulk crystal in our DFT code (32 atoms): 22 s on 16 vCPUs (Intel Xeon).", "HSE06 band edges of a bulk crystal in our DFT code (32 atoms): 7 s on 60 vCPUs (AMD EPYC).", "r²SCAN+rVV10 relaxation of a slab in our DFT code, 4 runs (256 to 328 atoms): 328 to 2,908 s each on 16 vCPUs (AMD EPYC, Intel Xeon).", "r²SCAN+rVV10 single point of a slab in our DFT code, 2 runs (328 atoms): 649 to 1,338 s each on 60 vCPUs (Intel Xeon).", "r²SCAN+rVV10 single point of a slab in our DFT code, 2 runs (256 atoms): 283 to 304 s each on 16 vCPUs (AMD EPYC).", "r²SCAN+rVV10 relaxation of a slab in our DFT code (72 atoms): 148 s on 16 vCPUs (AMD EPYC).", "r²SCAN+rVV10 single point of a slab in our DFT code (72 atoms): 267 s on 16 vCPUs (AMD EPYC)."]}